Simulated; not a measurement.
{"material": "I-43m Ca₄Al₆O₁₃(100) on F-43m GaN(100)", "family": "junctions of semiconductors and insulators", "design": {"substrate": "GaN F-43m", "film": "Ca4Al6O13", "fit": 1}, "method": "One abrupt interface between two stoichiometric slabs in vacuum, at 0 K, with the film strained to the substrate. Indices are on the axes of each space group's standard setting. Each crystal was relaxed beforehand in r²SCAN+rVV10 in VASP. The learned potential PET-MAD ranked its faces and endings, and with D3 chose the arrangement, and but for magnetic metals and some other magnets set the film's thinning and inner displacements and each slab's far face, which DFT holds as they are. r²SCAN+rVV10 in our DFT code (PAW, 480 eV, dipole correction) relaxed up to 6 Å on each side of the interface, and the same atoms of each slab alone, for up to three pairs of endings. The values are those of the pair with the highest work of separation less the cost of its two cuts, which is the potential's less what the bare slabs gain in DFT. Band edges are those of the unstrained bulk crystals in HSE06, plus any spin–orbit shift from r²SCAN in VASP, lined up by the atoms' potentials in each slab's middle, and followed to the interface along any field there.", "check_against_measurements": {"summary": "The valence offsets were compared with published measurements on 103 pairs, whatever face was measured, and the conduction offsets on 40, many of them derived from measured gaps. They were 0.91 and 0.93 eV off (root mean square). Half of the valence offsets were within 0.38 eV, but 19 missed by over 1 eV, and the worst by 3.9 eV. Sorted afterwards, those with a face that is said to be made neutral by a partly filled plane, or with a warning of a field, did no better than predicting no change, and those with a gap of over 6 eV were about 1.2 eV off. The work and the dipole are unchecked. About a fifth of the library was added after this comparison: most of its magnets, ordered alloys and semimetals, every crystal of over 24 atoms, and those with Pr, Nd or a noble gas.", "properties": {"valence offset": {"bar": "missed, with a mean error in a change of 0.92 eV, against a bar of 0.35 and 1.76 for predicting no change", "least_change_taken_as_resolved": "0.95 eV"}, "conduction offset": {"bar": "missed, with a mean error in a change of 0.70 eV, against a bar of 0.35 and 1.42 for predicting no change", "least_change_taken_as_resolved": "0.95 eV"}}}, "known_limit": "Our DFT code often warns that a k-mesh, which is shifted off Γ, lacks the crystal's symmetry. For 107 bulk crystals with that warning, the HSE06 gaps were within 0.1 eV of VASP's. Its effect on the slabs is untested.", "warnings": ["Nothing tests how far the two crystals would react in time, or whether this interface could be grown. Other faces, endings or oxygen contents can give very different values."], "caution": "Some of these results are doubtful; see the notes after them.", "substrate": {"formula": "GaN", "space_group": "F-43m", "lattice_lengths_A": [4.497, 4.497, 4.497], "face": "(100)", "cells_in_the_ending": 2, "outer_planes_before_relaxing": "Ga, N₂ at 1.1 Å, Ga₂ at 2.2 Å", "on_the_relaxed_bare_face": "each element's outermost atom lies at a depth of 0.0 Å for Ga and 0.6 Å for N", "hse06_gap_eV": 3.0, "r2scan_rvv10_gap_without_spin_orbit_coupling_eV": 2.14, "spin_orbit_coupling_included": true, "bare_ionisation_energy_eV": 5.44, "bare_electron_affinity_eV": 2.44}, "film": {"formula": "Ca4Al6O13", "space_group": "I-43m", "lattice_lengths_A": [8.784, 8.784, 8.784], "face": "(100)", "cells_in_the_ending": 1, "outer_planes_before_relaxing": "CaO, Al at 1.0 Å, CaO₃ at 1.9 Å, O₂ at 2.4 Å (the cut goes through a plane of Ca₂O₄, and leaves it partly filled, with CaO)", "on_the_relaxed_bare_face": "each element's outermost atom lies at a depth of 0.0 Å for Ca, 0.0 Å for O and 0.6 Å for Al", "note": "The lattice lengths are the unstrained crystal's, and the bare levels the strained film's.", "hse06_gap_eV": 5.6, "r2scan_rvv10_gap_without_spin_orbit_coupling_eV": 4.43, "spin_orbit_coupling_included": false, "bare_ionisation_energy_eV": 6.46, "bare_electron_affinity_eV": 0.86}, "fit": "1 cell of Ca₄Al₆O₁₃(100) on 8 of GaN(100), with [001] along [001], in 80.9 Å² and 259 atoms; the film is strained by +2.4% and +2.4% in the plane and −2.9% along its normal", "values": {"valence_offset_eV": -2.21, "conduction_offset_eV": 0.38, "work_of_separation_J_per_m2": 2.32, "shortest_distance_across_A": 1.81, "interface_dipole_eV": -1.2, "alignment": "straddling (type I), with the lower conduction edge in GaN and the higher valence edge in GaN"}, "standard_errors": {}, "definitions": {"valence_offset_eV": "The film's valence edge less the substrate's.", "conduction_offset_eV": "The film's conduction edge less the substrate's.", "work_of_separation_J_per_m2": "The energy to part the interface into two relaxed slabs, with the film still strained.", "shortest_distance_across_A": "The shortest distance between an atom of the substrate and one of the film.", "interface_dipole_eV": "How far joining raises the film's levels against the substrate's, from where a common vacuum level puts them."}, "search": ["the learned potential PET-MAD, with D3's dispersion, relaxed 32 placings of 2 pairs of endings, and has a work of separation of 2.38 J/m² for this one", "GaN(100) is made neutral by a partly filled outer plane, and ends, before relaxing and in 2 cells of its face, in Ga, N₂ at 1.1 Å, Ga₂ at 2.2 Å", "Ca₄Al₆O₁₃ ends, before relaxing and in one cell of its face, in CaO, Al at 1.0 Å, CaO₃ at 1.9 Å, O₂ at 2.4 Å (the cut goes through a plane of Ca₂O₄, and leaves it partly filled, with CaO)"], "other_endings": ["in the same DFT with GaN ending in N, Ga₂ at 1.1 Å, N₂ at 2.2 Å, which ranks 1.03 J/m² behind: valence offset +0.76 eV, conduction offset +3.35 eV, dipole −2.02 eV and work of separation 1.66 J/m², with a bare ionisation energy of 9.23 eV for GaN and O–Ga nearest across (its joined cell's furthest atom, of Ca, moved 0.83 Å; less sure, for a field in a slab, next to no gap in the joined cell, states deep in a bare slab's gap and a rearranged bare slab)"], "bonding": "shortest distance across 1.81 Å (O–Ga, the film's atom first); contacts within 1.17 times their covalent radii and 0.7 Å of both atoms' shortest: O–Ga 7.4 per nm² at 1.81–2.11 Å, Al–N 2.5 per nm² at 1.84–1.91 Å, Ca–N 4.9 per nm² at 2.18–2.43 Å", "structure": {"cell_A": [[6.359, 6.359, 0.0], [-6.359, 6.359, 0.0], [0.0, 0.0, 56.0]], "symbols": "Ga N N Ga Ga N N Ga Ga N N Ga Ga N N Ga Ga N N Ga Ga N N Ga Ga N N Ga Ga N N Ga Ga N N Ga Ga N N Ga Ga N N Ga Ga N N Ga Ga N N Ga Ga N N Ga Ga N N Ga Ga N N Ga Ga N N Ga Ga N N Ga Ga N N Ga Ga N N Ga Ga N N Ga Ga N N Ga Ga N N Ga Ga N N Ga Ga N N Ga Ga N N Ga Ga N N Ga Ga N N Ga Ga N N Ga Ga N N Ga Ga N N Ga Ga N N Ga Ga N N Ga Ga N N Ga Ga N N Ga Ga N N Ga O Ca Al Ca O O O O O Al Al Al Al O O O O O O O Ca Ca Al Al Ca Ca O O O O O O Al Al Al Al O O O O O O O Ca Ca Al Al Ca Ca O O O O O O Al Al Al Al O O O O O O O Ca Ca Al Al Ca Ca O O O O O O Al Al Al Al O O O O O O O Ca Ca Al Al Ca Ca O O O O O O Al Al Al Al O O O O O O Ca Al Ca O", "substrate_atoms": 144, "positions_from_the_learned_potential_A": [[-1.59, 4.77, 7.26], [-0.08, 1.59, 7.82], [0.08, 4.77, 7.83], [-3.18, 3.18, 8.96], [0.0, 3.18, 8.96], [1.59, 3.18, 10.09], [-1.59, 3.18, 10.08], [1.59, 1.59, 11.21], [1.59, 4.77, 11.21], [0.0, 1.59, 12.33], [0.0, 4.77, 12.33], [3.18, 3.18, 13.45], [-0.0, 3.18, 13.45], [1.59, 3.18, 14.57], [-1.59, 3.18, 14.57], [-1.59, 4.77, 15.7], [-1.59, 1.59, 15.7], [-0.0, 1.59, 16.82], [-0.0, 4.77, 16.82], [-3.18, 3.18, 17.95], [0.0, 3.18, 17.95], [1.59, 3.18, 19.07], [-1.59, 3.18, 19.07], [1.59, 1.59, 20.19], [1.59, 4.77, 20.19], [0.0, 1.6, 21.31], [-0.0, 4.77, 21.31], [-3.17, 3.18, 22.43], [0.01, 3.19, 22.44], [1.59, 3.2, 23.58], [-1.58, 3.18, 23.56], [-1.56, 4.8, 24.68], [4.73, 7.89, 24.59], [0.06, 1.41, 25.82], [-0.01, 4.71, 25.86], [0.01, 3.08, 26.58], [-4.77, 7.95, 7.26], [-3.26, 4.77, 7.82], [-3.1, 7.95, 7.83], [-0.0, 0.0, 8.96], [-3.18, 6.36, 8.96], [-1.59, 6.36, 10.09], [-4.77, 6.36, 10.08], [-1.59, 4.77, 11.21], [-1.59, 7.95, 11.21], [-3.18, 4.77, 12.33], [-3.18, 7.95, 12.33], [-0.0, 6.36, 13.45], [-3.18, 6.36, 13.45], [-1.59, 6.36, 14.57], [-4.77, 6.36, 14.57], [1.59, 1.59, 15.7], [-4.77, 4.77, 15.7], [-3.18, 4.77, 16.82], [-3.18, 7.95, 16.82], [-6.36, 6.36, 17.95], [-3.18, 6.36, 17.95], [-1.59, 6.36, 19.07], [-4.77, 6.36, 19.07], [-1.59, 4.77, 20.19], [-1.59, 7.95, 20.19], [-3.17, 4.77, 21.31], [-3.18, 7.95, 21.31], [-6.35, 6.36, 22.4], [-3.15, 6.37, 22.43], [-1.58, 6.38, 23.58], [-4.76, 6.38, 23.52], [-4.71, 7.96, 24.63], [1.57, 11.11, 24.59], [-3.19, 4.81, 25.73], [-3.2, 8.0, 25.9], [-3.49, 6.37, 26.65], [1.59, 7.95, 7.26], [3.1, 4.77, 7.82], [3.26, 7.95, 7.83], [-0.0, 6.36, 8.96], [3.18, 6.36, 8.96], [4.77, 6.36, 10.09], [1.59, 6.36, 10.08], [4.77, 4.77, 11.21], [-1.59, 1.59, 11.21], [3.18, 4.77, 12.33], [3.18, 7.95, 12.33], [6.36, 6.36, 13.45], [3.18, 6.36, 13.45], [4.77, 6.36, 14.57], [1.59, 6.36, 14.57], [1.59, 7.95, 15.7], [1.59, 4.77, 15.7], [3.18, 4.77, 16.82], [3.18, 7.95, 16.82], [0.0, 6.36, 17.95], [3.18, 6.36, 17.95], [4.77, 6.36, 19.07], [1.59, 6.36, 19.07], [4.77, 4.77, 20.19], [4.77, 7.95, 20.19], [3.17, 4.76, 21.31], [3.18, 7.94, 21.31], [-0.01, 6.36, 22.44], [3.15, 6.35, 22.44], [4.78, 6.32, 23.5], [1.56, 6.35, 23.56], [1.54, 7.95, 24.69], [1.6, 4.8, 24.74], [3.18, 4.81, 25.82], [3.18, 7.89, 25.67], [3.08, 6.39, 26.81], [-1.59, 11.13, 7.26], [-0.08, 7.95, 7.82], [0.08, 11.13, 7.83], [3.18, 3.18, 8.96], [0.0, 9.54, 8.96], [1.59, 9.54, 10.09], [-1.59, 9.54, 10.08], [1.59, 7.95, 11.21], [-4.77, 4.77, 11.21], [-0.0, 7.95, 12.33], [0.0, 11.13, 12.33], [3.18, 9.54, 13.45], [-0.0, 9.54, 13.45], [1.59, 9.54, 14.57], [-1.59, 9.54, 14.57], [-1.59, 11.13, 15.7], [-1.59, 7.95, 15.7], [-0.0, 7.95, 16.82], [-0.0, 11.13, 16.82], [-3.18, 9.54, 17.95], [-0.0, 9.54, 17.95], [1.59, 9.54, 19.07], [-1.59, 9.54, 19.07], [1.59, 7.95, 20.19], [1.59, 11.13, 20.19], [-0.0, 7.95, 21.31], [-0.0, 11.12, 21.3], [3.18, 3.18, 22.44], [-0.02, 9.53, 22.44], [1.59, 9.53, 23.52], [-1.61, 9.52, 23.56], [4.72, 4.74, 24.67], [-1.55, 7.96, 24.78], [0.02, 8.04, 25.83], [0.01, 11.17, 25.73], [0.06, 9.56, 26.86], [4.27, 5.35, 48.65], [2.68, 6.9, 48.74], [5.74, 6.03, 48.14], [-0.91, 9.39, 47.49], [0.75, 7.73, 47.75], [0.49, 11.2, 47.64], [-0.43, 1.32, 47.8], [3.33, 7.84, 46.93], [-3.01, 5.02, 47.1], [-4.61, 4.79, 46.42], [-1.68, 4.75, 46.12], [-1.39, 1.66, 46.38], [1.71, 7.99, 46.3], [-2.43, 9.5, 45.95], [-1.16, 3.22, 45.58], [1.48, 9.59, 45.6], [1.64, 6.71, 45.09], [-1.21, 6.07, 45.16], [5.17, 6.7, 45.22], [-4.72, 6.03, 45.18], [-2.99, 7.59, 45.06], [3.47, 5.16, 45.09], [-6.15, 6.36, 44.21], [0.22, 6.36, 44.15], [-0.95, 3.16, 43.27], [1.32, 9.53, 43.35], [0.5, 1.45, 43.25], [-0.12, 11.29, 43.23], [0.5, 4.9, 43.23], [-0.14, 7.8, 43.22], [-3.01, 7.77, 42.81], [3.38, 4.95, 42.81], [1.8, 4.77, 42.05], [-1.41, 11.1, 42.05], [-1.44, 7.95, 42.05], [-4.59, 7.98, 42.05], [-3.0, 3.18, 42.05], [-1.23, 9.52, 41.3], [1.59, 3.2, 41.3], [-4.72, 6.73, 40.83], [5.08, 5.99, 40.83], [-1.27, 6.66, 40.87], [1.64, 6.06, 40.87], [3.39, 7.54, 40.79], [-3.03, 5.19, 40.79], [0.18, 6.36, 39.92], [-6.18, 6.36, 39.92], [-0.99, 9.57, 39.05], [1.36, 3.15, 39.05], [0.48, 7.81, 38.97], [-0.11, 4.91, 38.97], [0.55, 11.26, 39.01], [-0.18, 1.46, 39.01], [3.34, 7.77, 38.54], [-2.98, 4.95, 38.54], [-4.56, 4.77, 37.79], [-1.41, 4.74, 37.79], [-1.44, 1.59, 37.79], [1.77, 7.98, 37.79], [-3.0, 9.54, 37.79], [-1.23, 3.16, 37.03], [1.59, 9.56, 37.03], [1.64, 6.73, 36.57], [-1.28, 5.99, 36.57], [5.09, 6.66, 36.61], [-4.72, 6.06, 36.61], [-2.96, 7.54, 36.53], [3.33, 5.19, 36.53], [-6.18, 6.36, 35.66], [0.18, 6.36, 35.66], [-0.99, 3.21, 34.79], [1.36, 9.51, 34.79], [0.48, 1.46, 34.71], [-0.11, 11.27, 34.71], [0.55, 4.9, 34.75], [-0.18, 7.82, 34.74], [-3.01, 7.77, 34.28], [3.38, 4.95, 34.28], [1.8, 4.77, 33.52], [-1.41, 11.1, 33.53], [-1.44, 7.95, 33.52], [-4.59, 7.98, 33.53], [-3.0, 3.18, 33.53], [-1.23, 9.52, 32.77], [1.59, 3.2, 32.77], [-4.7, 6.74, 32.3], [5.1, 5.98, 32.27], [-1.31, 6.62, 32.34], [1.64, 6.08, 32.35], [3.39, 7.53, 32.26], [-3.1, 5.16, 32.11], [0.17, 6.35, 31.42], [-6.12, 6.25, 31.41], [-1.08, 9.5, 30.41], [1.37, 2.96, 30.61], [0.51, 7.74, 30.4], [-0.15, 4.86, 30.49], [0.86, 11.17, 30.61], [-0.14, 1.23, 30.33], [3.42, 8.15, 30.01], [-2.92, 4.91, 29.39], [-4.7, 4.72, 29.09], [-1.28, 4.51, 29.3], [4.94, 7.78, 29.22], [1.8, 7.85, 29.25], [-3.14, 9.14, 29.69], [-0.92, 3.06, 28.36], [1.6, 9.44, 28.34], [2.01, 6.48, 28.25], [4.84, 6.71, 27.85], [-4.93, 6.04, 27.88], [-2.91, 9.68, 27.63], [-0.1, 12.56, 26.91], [-2.96, 3.13, 27.12], [-0.86, 10.28, 28.24]], "relaxed_positions_A": [[-1.59, 4.77, 7.26], [-0.08, 1.59, 7.82], [0.08, 4.77, 7.83], [-3.18, 3.18, 8.96], [0.0, 3.18, 8.96], [1.59, 3.18, 10.09], [-1.59, 3.18, 10.08], [1.59, 1.59, 11.21], [1.59, 4.77, 11.21], [0.0, 1.59, 12.33], [0.0, 4.77, 12.33], [3.18, 3.18, 13.45], [0.0, 3.18, 13.45], [1.59, 3.18, 14.57], [-1.59, 3.18, 14.57], [-1.59, 4.77, 15.7], [-1.59, 1.59, 15.7], [0.0, 1.59, 16.82], [0.0, 4.77, 16.82], [-3.18, 3.18, 17.95], [0.0, 3.18, 17.95], [1.59, 3.18, 19.07], [-1.59, 3.18, 19.07], [1.59, 1.59, 20.19], [1.59, 4.77, 20.19], [0.0, 1.6, 21.31], [-0.0, 4.77, 21.32], [-3.18, 3.18, 22.43], [0.01, 3.19, 22.44], [1.59, 3.2, 23.58], [-1.58, 3.18, 23.57], [-1.57, 4.8, 24.68], [4.72, 7.89, 24.6], [0.06, 1.42, 25.82], [-0.02, 4.73, 25.88], [0.04, 3.08, 26.57], [-4.77, 7.95, 7.26], [-3.26, 4.77, 7.82], [-3.1, 7.95, 7.83], [-0.0, 0.0, 8.96], [-3.18, 6.36, 8.96], [-1.59, 6.36, 10.09], [-4.77, 6.36, 10.08], [-1.59, 4.77, 11.21], [-1.59, 7.95, 11.21], [-3.18, 4.77, 12.33], [-3.18, 7.95, 12.33], [0.0, 6.36, 13.45], [-3.18, 6.36, 13.45], [-1.59, 6.36, 14.57], [-4.77, 6.36, 14.57], [1.59, 1.59, 15.7], [-4.77, 4.77, 15.7], [-3.18, 4.77, 16.82], [-3.18, 7.95, 16.82], [-6.36, 6.36, 17.95], [-3.18, 6.36, 17.95], [-1.59, 6.36, 19.07], [-4.77, 6.36, 19.07], [-1.59, 4.77, 20.19], [-1.59, 7.95, 20.19], [-3.17, 4.77, 21.32], [-3.18, 7.95, 21.31], [-6.35, 6.35, 22.4], [-3.15, 6.37, 22.43], [-1.57, 6.39, 23.59], [-4.76, 6.37, 23.52], [-4.71, 7.95, 24.63], [1.56, 11.11, 24.6], [-3.19, 4.81, 25.74], [-3.21, 8.0, 25.9], [-3.48, 6.36, 26.66], [1.59, 7.95, 7.26], [3.1, 4.77, 7.82], [3.26, 7.95, 7.83], [-0.0, 6.36, 8.96], [3.18, 6.36, 8.96], [4.77, 6.36, 10.09], [1.59, 6.36, 10.08], [4.77, 4.77, 11.21], [-1.59, 1.59, 11.21], [3.18, 4.77, 12.33], [3.18, 7.95, 12.33], [6.36, 6.36, 13.45], [3.18, 6.36, 13.45], [4.77, 6.36, 14.57], [1.59, 6.36, 14.57], [1.59, 7.95, 15.7], [1.59, 4.77, 15.7], [3.18, 4.77, 16.82], [3.18, 7.95, 16.82], [0.0, 6.36, 17.95], [3.18, 6.36, 17.95], [4.77, 6.36, 19.07], [1.59, 6.36, 19.07], [4.77, 4.77, 20.19], [4.77, 7.95, 20.19], [3.17, 4.77, 21.32], [3.18, 7.94, 21.32], [-0.0, 6.36, 22.44], [3.15, 6.35, 22.44], [4.78, 6.32, 23.51], [1.56, 6.35, 23.56], [1.53, 7.95, 24.7], [1.6, 4.8, 24.74], [3.18, 4.8, 25.83], [3.18, 7.89, 25.68], [3.08, 6.39, 26.82], [-1.59, 11.13, 7.26], [-0.08, 7.95, 7.82], [0.08, 11.13, 7.83], [3.18, 3.18, 8.96], [0.0, 9.54, 8.96], [1.59, 9.54, 10.09], [-1.59, 9.54, 10.08], [1.59, 7.95, 11.21], [-4.77, 4.77, 11.21], [0.0, 7.95, 12.33], [0.0, 11.13, 12.33], [3.18, 9.54, 13.45], [0.0, 9.54, 13.45], [1.59, 9.54, 14.57], [-1.59, 9.54, 14.57], [-1.59, 11.13, 15.7], [-1.59, 7.95, 15.7], [0.0, 7.95, 16.82], [0.0, 11.13, 16.82], [-3.18, 9.54, 17.95], [0.0, 9.54, 17.95], [1.59, 9.54, 19.07], [-1.59, 9.54, 19.07], [1.59, 7.95, 20.19], [1.59, 11.13, 20.19], [-0.0, 7.95, 21.31], [-0.0, 11.12, 21.31], [3.18, 3.18, 22.44], [-0.02, 9.53, 22.44], [1.59, 9.53, 23.53], [-1.62, 9.52, 23.57], [4.72, 4.74, 24.68], [-1.55, 7.96, 24.78], [0.01, 8.03, 25.85], [0.01, 11.16, 25.75], [0.06, 9.56, 26.88], [4.27, 5.35, 48.65], [2.68, 6.91, 48.74], [5.74, 6.04, 48.14], [-0.91, 9.39, 47.49], [0.75, 7.74, 47.75], [0.49, 11.2, 47.65], [-0.43, 1.33, 47.8], [3.33, 7.85, 46.94], [-3.01, 5.02, 47.11], [-4.61, 4.79, 46.43], [-1.68, 4.76, 46.12], [-1.39, 1.66, 46.39], [1.71, 7.99, 46.3], [-2.42, 9.51, 45.96], [-1.16, 3.22, 45.58], [1.48, 9.59, 45.61], [1.64, 6.71, 45.09], [-1.21, 6.07, 45.16], [5.17, 6.71, 45.22], [-4.72, 6.03, 45.18], [-2.99, 7.6, 45.06], [3.47, 5.16, 45.09], [-6.14, 6.36, 44.22], [0.22, 6.37, 44.16], [-0.95, 3.17, 43.27], [1.32, 9.54, 43.35], [0.5, 1.45, 43.25], [-0.12, 11.3, 43.24], [0.5, 4.9, 43.23], [-0.14, 7.81, 43.23], [-3.01, 7.78, 42.81], [3.38, 4.96, 42.81], [1.8, 4.78, 42.05], [-1.4, 11.11, 42.06], [-1.44, 7.95, 42.05], [-4.59, 7.98, 42.06], [-3.0, 3.19, 42.06], [-1.23, 9.53, 41.3], [1.6, 3.2, 41.3], [-4.72, 6.73, 40.83], [5.08, 6.0, 40.83], [-1.27, 6.66, 40.87], [1.64, 6.07, 40.87], [3.4, 7.54, 40.79], [-3.03, 5.19, 40.79], [0.18, 6.37, 39.92], [-6.18, 6.36, 39.92], [-0.99, 9.58, 39.06], [1.36, 3.15, 39.05], [0.48, 7.82, 38.97], [-0.11, 4.91, 38.97], [0.55, 11.26, 39.01], [-0.18, 1.46, 39.01], [3.34, 7.78, 38.55], [-2.98, 4.96, 38.55], [-4.56, 4.78, 37.79], [-1.4, 4.75, 37.79], [-1.44, 1.59, 37.79], [1.77, 7.98, 37.79], [-3.0, 9.55, 37.79], [-1.23, 3.17, 37.04], [1.6, 9.56, 37.04], [1.64, 6.73, 36.57], [-1.28, 6.0, 36.57], [5.09, 6.66, 36.61], [-4.72, 6.07, 36.61], [-2.96, 7.54, 36.53], [3.33, 5.19, 36.53], [-6.18, 6.37, 35.66], [0.18, 6.36, 35.66], [-0.99, 3.22, 34.79], [1.36, 9.51, 34.79], [0.48, 1.46, 34.71], [-0.11, 11.27, 34.71], [0.55, 4.9, 34.75], [-0.18, 7.82, 34.75], [-3.01, 7.78, 34.29], [3.38, 4.96, 34.29], [1.8, 4.78, 33.53], [-1.4, 11.11, 33.53], [-1.44, 7.95, 33.53], [-4.59, 7.98, 33.53], [-3.0, 3.19, 33.53], [-1.23, 9.53, 32.77], [1.6, 3.2, 32.77], [-4.7, 6.73, 32.33], [5.11, 5.98, 32.28], [-1.3, 6.63, 32.34], [1.64, 6.08, 32.35], [3.39, 7.54, 32.25], [-3.1, 5.17, 32.09], [0.18, 6.37, 31.42], [-6.11, 6.25, 31.41], [-1.1, 9.5, 30.42], [1.35, 2.98, 30.6], [0.52, 7.76, 30.42], [-0.16, 4.88, 30.49], [0.88, 11.17, 30.61], [-0.14, 1.23, 30.36], [3.42, 8.16, 30.0], [-2.9, 4.91, 29.35], [-4.69, 4.73, 29.08], [-1.26, 4.53, 29.27], [4.95, 7.78, 29.23], [1.8, 7.86, 29.24], [-3.15, 9.12, 29.71], [-0.88, 3.06, 28.38], [1.6, 9.44, 28.32], [1.99, 6.48, 28.26], [4.85, 6.72, 27.86], [-4.94, 6.05, 27.88], [-2.92, 9.67, 27.65], [-0.1, 12.58, 26.91], [-2.92, 3.13, 27.14], [-0.89, 10.23, 28.26]], "largest_force_eV_per_A": 0.058}, "notes_on_the_results": {"warnings": ["GaN's bare levels, and so the dipole, are those of its partly filled plane, and may be far from a real surface's. So may the line-up, where the crystals hardly bond.", "Ca₄Al₆O₁₃'s bare levels, and so the dipole, are those of its partly filled plane, and may be far from a real surface's. So may the line-up, where the crystals hardly bond.", "The joined cell has rearranged, moving an atom of O in Ca₄Al₆O₁₃ by 2.5 Å, and another search could end elsewhere.", "The crystals have begun to react or mix, and the values include that. These atoms have lost at least half of their shortest bonds to their own crystal, and are bonded to the other: 1 O of Ca₄Al₆O₁₃ (from Al to Ga).", "Alone, the slab of Ca₄Al₆O₁₃ has rearranged, moving an atom of O by 1.3 Å. Its bare levels are that slab's, and the work is measured against it."]}, "run_times": ["structure search with the learned potential PET-MAD and D3 (259 atoms): 863 s on 16 vCPUs (AMD EPYC).", "r²SCAN+rVV10 potentials and edges of a bulk crystal in our DFT code, 2 runs (2 to 23 atoms): 6 to 21 s each on 16 vCPUs (AMD EPYC, Intel Xeon).", "HSE06 band edges of a bulk crystal in our DFT code, 2 runs (2 to 23 atoms): 4 to 90 s each on 16 vCPUs (AMD EPYC).", "r²SCAN+rVV10 relaxation of a slab in our DFT code, 5 runs (115 to 259 atoms): 106 to 932 s each on 16 vCPUs (AMD EPYC, Intel Xeon).", "r²SCAN+rVV10 single point of a slab in our DFT code, 2 runs (259 atoms): 390 to 541 s each on 60 vCPUs (AMD EPYC).", "r²SCAN+rVV10 single point of a slab in our DFT code, 3 runs (115 to 144 atoms): 163 to 195 s each on 16 vCPUs (AMD EPYC, Intel Xeon)."]}